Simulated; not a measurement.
{"material": "F-43m InSb(100) on Pnma BiF₃(010)", "family": "junctions of semiconductors and insulators", "design": {"substrate": "BiF3", "film": "InSb", "fit": 1}, "method": "One abrupt interface between two stoichiometric slabs in vacuum, at 0 K, with the film strained to the substrate. Indices are on the axes of each space group's standard setting. Each crystal was relaxed beforehand in r²SCAN+rVV10 in VASP. The learned potential PET-MAD ranked its faces and endings, and with D3 chose the arrangement, and but for magnetic metals and some other magnets set the film's thinning and inner displacements and each slab's far face, which DFT holds as they are. r²SCAN+rVV10 in our DFT code (PAW, 480 eV, dipole correction) relaxed up to 6 Å on each side of the interface, and the same atoms of each slab alone, for up to three pairs of endings. The values are those of the pair with the highest work of separation less the cost of its two cuts, which is the potential's less what the bare slabs gain in DFT. Band edges are those of the unstrained bulk crystals in HSE06, plus any spin–orbit shift, lined up by the atoms' potentials in each slab's middle, and followed to the interface along any field there. The spin–orbit shifts of BiF₃ and InSb are HSE06's own, on that build. They're how far the whole zone's edges move, against the mean potential, when the coupling is turned on.", "check_against_measurements": {"summary": "The valence offsets were compared with published measurements on 103 pairs, whatever face was measured, and the conduction offsets on 40, many of them derived from measured gaps. They were 0.91 and 0.93 eV off (root mean square). Half of the valence offsets were within 0.38 eV, but 19 missed by over 1 eV, and the worst by 3.9 eV. Sorted afterwards, those with a face that is said to be made neutral by a partly filled plane, or with a warning of a field, did no better than predicting no change, and those with a gap of over 6 eV were about 1.2 eV off. The work and the dipole are unchecked. About a fifth of the library was added after this comparison: most of its magnets, ordered alloys and semimetals, every crystal of over 24 atoms, and those with Pr, Nd or a noble gas.", "properties": {"valence offset": {"bar": "missed, with a mean error in a change of 0.92 eV, against a bar of 0.35 and 1.76 for predicting no change", "least_change_taken_as_resolved": "0.95 eV"}, "conduction offset": {"bar": "missed, with a mean error in a change of 0.70 eV, against a bar of 0.35 and 1.42 for predicting no change", "least_change_taken_as_resolved": "0.95 eV"}}}, "known_limit": "Our DFT code often warns that a k-mesh, which is shifted off Γ, lacks the crystal's symmetry. For 107 bulk crystals with that warning, the HSE06 gaps were within 0.1 eV of VASP's. Its effect on the slabs is untested.", "warnings": ["Nothing tests how far the two crystals would react in time, or whether this interface could be grown. Other faces, endings or oxygen contents can give very different values."], "caution": "Some of these results are doubtful; see the notes after them.", "substrate": {"formula": "BiF3", "space_group": "Pnma", "lattice_lengths_A": [6.781, 7.146, 4.369], "face": "(010)", "cells_in_the_ending": 1, "outer_planes_before_relaxing": "F₂, Bi₂F₂ at 1.3 Å, F₂ at 2.6 Å", "on_the_relaxed_bare_face": "each element's outermost atom lies at a depth of 0.0 Å for F and 1.3 Å for Bi", "hse06_gap_eV": 5.42, "r2scan_rvv10_gap_without_spin_orbit_coupling_eV": 5.67, "spin_orbit_coupling_included": true, "bare_ionisation_energy_eV": 9.48, "bare_electron_affinity_eV": 4.07}, "film": {"formula": "InSb", "space_group": "F-43m", "lattice_lengths_A": [6.528, 6.528, 6.528], "face": "(100)", "cells_in_the_ending": 2, "outer_planes_before_relaxing": "In, Sb₂ at 1.6 Å", "on_the_relaxed_bare_face": "each element's outermost atom lies at a depth of 0.0 Å for In and 0.1 Å for Sb", "note": "The lattice lengths are the unstrained crystal's, and the bare levels the strained film's.", "hse06_gap_eV": 0.06, "r2scan_rvv10_gap_without_spin_orbit_coupling_eV": 0.09, "spin_orbit_coupling_included": true, "bare_ionisation_energy_eV": 4.42, "bare_electron_affinity_eV": 4.36}, "fit": "4 cells of InSb(100) on 3 of BiF₃(010), with [010] along [100], in 88.9 Å² and 200 atoms; the film is strained by +3.9% and +0.4% in the plane and −2.4% along its normal", "values": {"valence_offset_eV": 4.47, "conduction_offset_eV": -0.89, "work_of_separation_J_per_m2": 0.44, "shortest_distance_across_A": 2.16, "interface_dipole_eV": -0.6, "alignment": "straddling (type I), with the lower conduction edge in InSb and the higher valence edge in InSb"}, "standard_errors": {}, "definitions": {"valence_offset_eV": "The film's valence edge less the substrate's.", "conduction_offset_eV": "The film's conduction edge less the substrate's.", "work_of_separation_J_per_m2": "The energy to part the interface into two relaxed slabs, with the film still strained.", "shortest_distance_across_A": "The shortest distance between an atom of the substrate and one of the film.", "interface_dipole_eV": "How far joining raises the film's levels against the substrate's, from where a common vacuum level puts them."}, "search": ["the learned potential PET-MAD, with D3's dispersion, relaxed 32 placings of 2 pairs of endings, and has a work of separation of 0.44 J/m² for this one", "BiF₃ ends, before relaxing and in one cell of its face, in F₂, Bi₂F₂ at 1.3 Å, F₂ at 2.6 Å", "InSb(100) is made neutral by a partly filled outer plane, and ends, before relaxing and in 2 cells of its face, in In, Sb₂ at 1.6 Å"], "other_endings": null, "bonding": "shortest distance across 2.16 Å (In–F, the film's atom first); contacts within 1.17 times their covalent radii and 0.7 Å of both atoms' shortest: In–F 3.4 per nm² at 2.16–2.28 Å, Sb–Bi 1.1 per nm² at 3.13 Å", "structure": {"cell_A": [[0.0, 6.781, 0.0], [-13.108, 0.0, 0.0], [0.0, 0.0, 56.0]], "symbols": "F F Bi Bi F F F F F F Bi Bi F F F F F F Bi Bi F F F F F F Bi Bi F F F F F F Bi Bi F F F F F F Bi Bi F F F F F F Bi Bi F F F F F F Bi Bi F F F F F F Bi Bi F F F F F F Bi Bi F F F F F F Bi Bi F F F F F F Bi Bi F F F F F F Bi Bi F F F F F F Bi Bi F F F F F F Bi Bi F F F F F F Bi Bi F F F F F F Bi Bi F F F F F F Bi Bi F F F F In Sb Sb In In Sb Sb In In Sb Sb In In Sb Sb In In Sb Sb In In Sb Sb In In Sb Sb In In Sb Sb In In Sb Sb In In Sb Sb In In Sb Sb In In Sb Sb In In Sb Sb In In Sb Sb In", "substrate_atoms": 144, "positions_from_the_learned_potential_A": [[-6.06, 4.44, 7.01], [-4.87, 1.04, 7.01], [-4.78, 5.99, 8.29], [-6.16, 2.6, 8.3], [-8.43, 3.41, 8.35], [-6.86, 0.02, 8.35], [-4.82, 1.08, 9.64], [-6.1, 4.47, 9.63], [-8.33, 5.68, 10.61], [-6.97, 2.29, 10.6], [-8.44, 0.84, 11.91], [-6.86, 4.24, 11.91], [-4.67, 3.29, 11.91], [-6.25, 6.68, 11.91], [-6.98, 2.28, 13.22], [-8.31, 5.67, 13.22], [-6.13, 4.5, 14.19], [-4.8, 1.11, 14.19], [-4.66, 5.9, 15.49], [-6.26, 2.51, 15.49], [-8.44, 3.49, 15.49], [-6.85, 0.1, 15.49], [-4.8, 1.11, 16.8], [-6.13, 4.5, 16.8], [-8.31, 5.67, 17.77], [-6.98, 2.28, 17.77], [-8.44, 0.88, 19.07], [-6.85, 4.27, 19.07], [-4.67, 3.29, 19.07], [-6.25, 6.68, 19.07], [-6.98, 2.28, 20.37], [-8.31, 5.67, 20.37], [-6.13, 4.5, 21.34], [-4.8, 1.11, 21.34], [-4.68, 5.91, 22.58], [-6.26, 2.51, 22.67], [-8.46, 3.48, 22.67], [-6.85, 0.1, 22.63], [-4.8, 1.13, 23.99], [-6.16, 4.53, 23.99], [-8.29, 5.66, 24.95], [-7.02, 2.33, 24.96], [-8.52, 0.74, 26.29], [-6.84, 4.25, 26.22], [-4.63, 3.36, 26.03], [-6.26, 6.69, 26.17], [-6.98, 2.17, 27.58], [-8.3, 5.69, 27.51], [-1.69, 4.44, 7.01], [-0.5, 1.04, 7.01], [-0.41, 5.99, 8.29], [-1.79, 2.6, 8.3], [-4.06, 3.41, 8.35], [-2.49, 0.02, 8.35], [-0.46, 1.08, 9.64], [-1.73, 4.47, 9.63], [-3.96, 5.68, 10.61], [-2.6, 2.29, 10.6], [-4.08, 0.84, 11.91], [-2.49, 4.24, 11.91], [-0.3, 3.29, 11.91], [-1.88, 6.68, 11.91], [-2.61, 2.28, 13.22], [-3.94, 5.67, 13.22], [-1.76, 4.5, 14.19], [-0.43, 1.11, 14.19], [-0.3, 5.9, 15.49], [-1.89, 2.51, 15.49], [-4.07, 3.49, 15.49], [-2.48, 0.1, 15.49], [-0.43, 1.11, 16.8], [-1.76, 4.5, 16.8], [-3.94, 5.67, 17.77], [-2.61, 2.28, 17.77], [-4.07, 0.88, 19.07], [-2.48, 4.27, 19.07], [-0.3, 3.29, 19.07], [-1.88, 6.68, 19.07], [-2.61, 2.28, 20.37], [-3.94, 5.67, 20.37], [-1.76, 4.5, 21.34], [-0.43, 1.11, 21.34], [-0.29, 5.85, 22.61], [-1.91, 2.46, 22.59], [-4.1, 3.48, 22.66], [-2.47, 0.07, 22.6], [-0.42, 1.06, 23.93], [-1.83, 4.49, 23.85], [-3.9, 5.78, 24.87], [-2.61, 2.27, 24.94], [-4.09, 0.78, 26.31], [-2.56, 4.27, 26.05], [-0.3, 3.15, 26.21], [-1.94, 0.06, 26.29], [-2.63, 2.67, 27.6], [-4.0, 5.55, 27.35], [-10.43, 4.44, 7.01], [-9.24, 1.04, 7.01], [-9.15, 5.99, 8.29], [-10.52, 2.6, 8.3], [-12.8, 3.41, 8.35], [-11.23, 0.02, 8.35], [-9.19, 1.08, 9.64], [-10.47, 4.47, 9.63], [-12.69, 5.68, 10.61], [-11.33, 2.29, 10.6], [-12.81, 0.84, 11.91], [-11.23, 4.24, 11.91], [-9.03, 3.29, 11.91], [-10.62, 6.68, 11.91], [-11.35, 2.28, 13.22], [-12.68, 5.67, 13.22], [-10.5, 4.5, 14.19], [-9.17, 1.11, 14.19], [-9.03, 5.9, 15.49], [-10.63, 2.51, 15.49], [-12.81, 3.49, 15.49], [-11.22, 0.1, 15.49], [-9.17, 1.11, 16.8], [-10.5, 4.5, 16.8], [-12.68, 5.67, 17.77], [-11.35, 2.28, 17.77], [-12.81, 0.88, 19.07], [-11.22, 4.27, 19.07], [-9.04, 3.29, 19.07], [-10.62, 6.68, 19.07], [-11.35, 2.28, 20.37], [-12.68, 5.67, 20.37], [-10.5, 4.5, 21.34], [-9.17, 1.11, 21.34], [-9.02, 5.9, 22.61], [-10.62, 2.49, 22.57], [-12.82, 3.46, 22.63], [-11.21, 0.09, 22.62], [-9.18, 1.06, 23.97], [-10.56, 4.55, 24.01], [-12.83, 5.5, 25.12], [-11.35, 2.33, 24.86], [-12.8, 0.95, 26.21], [-11.19, 4.16, 26.17], [-9.03, 3.39, 26.26], [-10.67, 6.59, 26.24], [-11.22, 2.23, 27.35], [-0.29, 0.93, 28.36], [-4.77, 2.64, 48.91], [-9.44, 0.72, 48.99], [-6.64, 4.58, 48.99], [-11.32, 6.04, 47.33], [-8.04, 2.65, 47.32], [-9.68, 4.35, 45.71], [-6.39, 0.97, 45.71], [-4.76, 2.66, 44.13], [-8.04, 6.05, 44.13], [-9.67, 0.96, 42.54], [-6.4, 4.35, 42.54], [-11.31, 6.05, 40.95], [-8.04, 2.66, 40.95], [-9.67, 4.35, 39.36], [-6.4, 0.96, 39.36], [-11.31, 2.66, 37.77], [-8.04, 6.05, 37.77], [-9.67, 0.96, 36.17], [-6.4, 4.35, 36.17], [-11.31, 6.05, 34.58], [-8.04, 2.66, 34.58], [-9.67, 4.35, 33.0], [-6.41, 0.98, 33.05], [-11.3, 2.68, 31.32], [-8.03, 6.07, 31.4], [-9.83, 0.76, 29.74], [-6.09, 4.67, 29.84], [-7.88, 2.65, 29.61], [-11.33, 2.64, 48.91], [-2.88, 0.72, 48.99], [-0.09, 4.58, 48.99], [-4.76, 6.04, 47.33], [-1.49, 2.65, 47.32], [-3.13, 4.35, 45.71], [-12.94, 0.97, 45.71], [-11.31, 2.66, 44.13], [-1.48, 6.05, 44.13], [-3.12, 0.96, 42.54], [-12.95, 4.35, 42.54], [-4.76, 6.05, 40.95], [-1.48, 2.66, 40.95], [-3.12, 4.35, 39.36], [-12.95, 0.96, 39.36], [-4.76, 2.66, 37.77], [-1.48, 6.05, 37.77], [-3.12, 0.96, 36.17], [-12.95, 4.35, 36.17], [-4.76, 6.05, 34.58], [-1.48, 2.66, 34.58], [-3.08, 4.37, 33.05], [-12.95, 0.98, 32.98], [-4.75, 2.71, 31.48], [-1.47, 6.01, 31.35], [-3.52, 0.67, 29.95], [-12.77, 4.51, 29.67], [-1.43, 2.39, 29.48]], "relaxed_positions_A": [[-6.06, 4.44, 7.01], [-4.87, 1.04, 7.01], [-4.78, 5.99, 8.29], [-6.16, 2.6, 8.3], [-8.43, 3.41, 8.35], [-6.86, 0.02, 8.35], [-4.82, 1.08, 9.64], [-6.1, 4.47, 9.63], [-8.33, 5.68, 10.61], [-6.97, 2.29, 10.6], [-8.44, 0.84, 11.91], [-6.86, 4.24, 11.91], [-4.67, 3.29, 11.91], [-6.25, 6.68, 11.91], [-6.98, 2.28, 13.22], [-8.31, 5.67, 13.22], [-6.13, 4.5, 14.19], [-4.8, 1.11, 14.19], [-4.66, 5.9, 15.49], [-6.26, 2.51, 15.49], [-8.44, 3.49, 15.49], [-6.85, 0.1, 15.49], [-4.8, 1.11, 16.8], [-6.13, 4.5, 16.8], [-8.31, 5.67, 17.77], [-6.98, 2.28, 17.77], [-8.44, 0.88, 19.07], [-6.85, 4.27, 19.07], [-4.67, 3.29, 19.07], [-6.25, 6.68, 19.07], [-6.98, 2.28, 20.37], [-8.31, 5.67, 20.37], [-6.13, 4.5, 21.34], [-4.8, 1.11, 21.34], [-4.66, 5.98, 22.68], [-6.21, 2.52, 22.68], [-8.49, 3.5, 22.71], [-6.88, 0.07, 22.62], [-4.84, 1.1, 23.88], [-6.13, 4.47, 24.02], [-8.26, 5.65, 24.9], [-7.0, 2.26, 24.98], [-8.45, 0.71, 26.26], [-6.85, 4.2, 26.25], [-4.65, 3.34, 26.19], [-6.3, 6.58, 26.37], [-6.97, 2.11, 27.62], [-8.49, 5.59, 27.43], [-1.69, 4.44, 7.01], [-0.5, 1.04, 7.01], [-0.41, 5.99, 8.29], [-1.79, 2.6, 8.3], [-4.06, 3.41, 8.35], [-2.49, 0.02, 8.35], [-0.46, 1.08, 9.64], [-1.73, 4.47, 9.63], [-3.96, 5.68, 10.61], [-2.6, 2.29, 10.6], [-4.08, 0.84, 11.91], [-2.49, 4.24, 11.91], [-0.3, 3.29, 11.91], [-1.88, 6.68, 11.91], [-2.61, 2.28, 13.22], [-3.94, 5.67, 13.22], [-1.76, 4.5, 14.19], [-0.43, 1.11, 14.19], [-0.3, 5.9, 15.49], [-1.89, 2.51, 15.49], [-4.07, 3.49, 15.49], [-2.48, 0.1, 15.49], [-0.43, 1.11, 16.8], [-1.76, 4.5, 16.8], [-3.94, 5.67, 17.77], [-2.61, 2.28, 17.77], [-4.07, 0.88, 19.07], [-2.48, 4.27, 19.07], [-0.3, 3.29, 19.07], [-1.88, 6.68, 19.07], [-2.61, 2.28, 20.37], [-3.94, 5.67, 20.37], [-1.76, 4.5, 21.34], [-0.43, 1.11, 21.34], [-0.29, 5.91, 22.63], [-1.91, 2.49, 22.64], [-4.09, 3.44, 22.65], [-2.48, 0.1, 22.6], [-0.44, 1.07, 23.96], [-1.82, 4.56, 23.83], [-3.96, 5.69, 24.91], [-2.63, 2.37, 24.86], [-4.03, 0.78, 26.86], [-2.59, 4.3, 25.99], [-0.27, 3.22, 26.13], [-1.98, 0.08, 26.42], [-2.5, 2.57, 27.49], [-3.9, 5.48, 27.52], [-10.43, 4.44, 7.01], [-9.24, 1.04, 7.01], [-9.15, 5.99, 8.29], [-10.52, 2.6, 8.3], [-12.8, 3.41, 8.35], [-11.23, 0.02, 8.35], [-9.19, 1.08, 9.64], [-10.47, 4.47, 9.63], [-12.69, 5.68, 10.61], [-11.33, 2.29, 10.6], [-12.81, 0.84, 11.91], [-11.23, 4.24, 11.91], [-9.03, 3.29, 11.91], [-10.62, 6.68, 11.91], [-11.35, 2.28, 13.22], [-12.68, 5.67, 13.22], [-10.5, 4.5, 14.19], [-9.17, 1.11, 14.19], [-9.03, 5.9, 15.49], [-10.63, 2.51, 15.49], [-12.81, 3.49, 15.49], [-11.22, 0.1, 15.49], [-9.17, 1.11, 16.8], [-10.5, 4.5, 16.8], [-12.68, 5.67, 17.77], [-11.35, 2.28, 17.77], [-12.81, 0.88, 19.07], [-11.22, 4.27, 19.07], [-9.04, 3.29, 19.07], [-10.62, 6.68, 19.07], [-11.35, 2.28, 20.37], [-12.68, 5.67, 20.37], [-10.5, 4.5, 21.34], [-9.17, 1.11, 21.34], [-9.01, 5.92, 22.62], [-10.61, 2.51, 22.6], [-12.8, 3.5, 22.66], [-11.22, 0.12, 22.63], [-9.18, 1.06, 23.97], [-10.56, 4.56, 23.99], [-12.8, 5.57, 25.09], [-11.35, 2.35, 24.87], [-12.79, 1.02, 26.25], [-11.18, 4.22, 26.14], [-9.05, 3.3, 26.23], [-10.69, 6.68, 26.19], [-11.31, 2.33, 27.38], [-0.28, 0.99, 28.42], [-4.9, 2.74, 48.9], [-9.56, 0.81, 48.98], [-6.77, 4.68, 48.98], [-11.44, 6.14, 47.32], [-8.17, 2.74, 47.31], [-9.81, 4.44, 45.7], [-6.51, 1.06, 45.7], [-4.88, 2.75, 44.12], [-8.16, 6.14, 44.12], [-9.8, 1.06, 42.53], [-6.52, 4.45, 42.53], [-11.44, 6.14, 40.94], [-8.16, 2.75, 40.94], [-9.8, 4.45, 39.35], [-6.52, 1.06, 39.35], [-11.44, 2.75, 37.76], [-8.16, 6.14, 37.76], [-9.8, 1.06, 36.16], [-6.52, 4.45, 36.16], [-11.44, 6.14, 34.57], [-8.16, 2.75, 34.57], [-9.79, 4.44, 32.98], [-6.53, 1.07, 33.02], [-11.39, 2.76, 31.29], [-8.17, 6.18, 31.4], [-9.97, 0.81, 29.68], [-6.27, 4.76, 29.74], [-8.04, 2.71, 29.54], [-11.45, 2.74, 48.9], [-3.01, 0.81, 48.98], [-0.21, 4.68, 48.98], [-4.88, 6.14, 47.32], [-1.61, 2.74, 47.31], [-3.25, 4.44, 45.7], [-13.06, 1.06, 45.7], [-11.44, 2.75, 44.12], [-1.61, 6.14, 44.12], [-3.24, 1.06, 42.53], [-13.08, 4.45, 42.53], [-4.88, 6.14, 40.94], [-1.61, 2.75, 40.94], [-3.24, 4.45, 39.35], [-13.08, 1.06, 39.35], [-4.88, 2.75, 37.76], [-1.61, 6.14, 37.76], [-3.24, 1.06, 36.16], [-13.08, 4.45, 36.16], [-4.88, 6.14, 34.57], [-1.61, 2.75, 34.57], [-3.21, 4.45, 33.0], [-13.09, 1.07, 32.92], [-4.96, 2.86, 31.45], [-1.51, 6.0, 31.32], [-3.62, 0.8, 29.96], [-12.85, 4.6, 29.55], [-1.47, 2.47, 29.46]], "largest_force_eV_per_A": 0.066}, "notes_on_the_results": {"warnings": ["InSb's bare levels, and so the dipole, are those of its partly filled plane, and may be far from a real surface's. So may the line-up, where the crystals hardly bond.", "Spin–orbit coupling may close or invert InSb's gap, so its edges may be out by a few tenths of an eV.", "The joined cell has rearranged, moving an atom of F in BiF₃ by 2.4 Å and an atom of In in InSb by 1.3 Å, and another search could end elsewhere.", "The crystals have begun to react or mix, and the values include that. These atoms have lost at least half of their shortest bonds to their own crystal, and are bonded to the other: 1 F of BiF₃ (from Bi to In).", "Alone, the slab of InSb has rearranged, moving an atom of In by 1.4 Å, much as in the joined cell. Its bare levels are that slab's, and the work is measured against it.", "The comparison with measurements had no search of the whole zone, and took every spin–orbit shift from r²SCAN, so it doesn't test how the edges of BiF₃ and InSb are found here."], "why_null": "Values of other_endings that aren't known to be sound are left out."}, "run_times": ["structure search with the learned potential PET-MAD and D3 (200 atoms): 951 s on 16 vCPUs (AMD EPYC).", "r²SCAN+rVV10 potentials and edges of a bulk crystal in our DFT code, 2 runs (2 to 16 atoms): 5 to 6 s each on 16 vCPUs (AMD EPYC).", "HSE06 band edges of a bulk crystal in our DFT code, 2 runs (2 to 16 atoms): 6 to 12 s each on 16 vCPUs (AMD EPYC, Intel Xeon).", "r²SCAN+rVV10 relaxation of a slab in our DFT code, 7 runs (56 to 200 atoms): 114 to 3,934 s each on 16 vCPUs (Intel Xeon).", "r²SCAN+rVV10 single point of a slab in our DFT code, 5 runs (56 to 200 atoms): 76 to 500 s each on 16 vCPUs (AMD EPYC, Intel Xeon).", "HSE06 band edges of BiF₃, at listed points and over the zone, in our DFT code (16 atoms): 13 s on 16 vCPUs (AMD EPYC).", "HSE06 band edges of BiF₃ over the zone, without and with spin–orbit coupling, each started from r²SCAN, in our DFT code (16 atoms): 72 s on 16 vCPUs (Intel Xeon).", "HSE06 band edges of InSb, at listed points and over the zone, in our DFT code (2 atoms): 8 s on 16 vCPUs (AMD EPYC).", "HSE06 band edges of InSb over the zone, without and with spin–orbit coupling, each started from r²SCAN, in our DFT code (2 atoms): 74 s on 16 vCPUs (Intel Xeon)."]}